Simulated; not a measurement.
{"material": "Pnma PbCl₂(101) on I-42d AgInSe₂(110)", "family": "junctions of semiconductors and insulators", "design": {"substrate": "AgInSe2", "film": "PbCl2", "fit": 1}, "method": "One abrupt interface between two stoichiometric slabs in vacuum, at 0 K, with the film strained to the substrate. Indices are on the axes of each space group's standard setting. Each crystal was relaxed beforehand in r²SCAN+rVV10 in VASP. The learned potential PET-MAD ranked its faces and endings, and with D3 chose the arrangement, and but for magnetic metals and some other magnets set the film's thinning and inner displacements and each slab's far face, which DFT holds as they are. r²SCAN+rVV10 in our DFT code (PAW, 480 eV, dipole correction) relaxed up to 6 Å on each side of the interface, and the same atoms of each slab alone, for up to three pairs of endings. The values are those of the pair with the highest work of separation less the cost of its two cuts, which is the potential's. Band edges are those of the unstrained bulk crystals in HSE06, plus any spin–orbit shift, lined up by the atoms' potentials in each slab's middle, and followed to the interface along any field there. The spin–orbit shifts of PbCl₂ are HSE06's own, on that build. They're how far the whole zone's edges move, against the mean potential, when the coupling is turned on. The spin–orbit shifts of AgInSe₂ are from r²SCAN in VASP.", "check_against_measurements": {"summary": "The valence offsets were compared with published measurements on 103 pairs, whatever face was measured, and the conduction offsets on 40, many of them derived from measured gaps. They were 0.91 and 0.93 eV off (root mean square). Half of the valence offsets were within 0.38 eV, but 19 missed by over 1 eV, and the worst by 3.9 eV. Sorted afterwards, those with a face that is said to be made neutral by a partly filled plane, or with a warning of a field, did no better than predicting no change, and those with a gap of over 6 eV were about 1.2 eV off. The work and the dipole are unchecked. About a fifth of the library was added after this comparison: most of its magnets, ordered alloys and semimetals, every crystal of over 24 atoms, and those with Pr, Nd or a noble gas.", "properties": {"valence offset": {"bar": "missed, with a mean error in a change of 0.92 eV, against a bar of 0.35 and 1.76 for predicting no change", "least_change_taken_as_resolved": "0.95 eV"}, "conduction offset": {"bar": "missed, with a mean error in a change of 0.70 eV, against a bar of 0.35 and 1.42 for predicting no change", "least_change_taken_as_resolved": "0.95 eV"}}}, "known_limit": "Our DFT code often warns that a k-mesh, which is shifted off Γ, lacks the crystal's symmetry. For 107 bulk crystals with that warning, the HSE06 gaps were within 0.1 eV of VASP's. Its effect on the slabs is untested.", "warnings": ["Nothing tests how far the two crystals would react in time, or whether this interface could be grown. Other faces, endings or oxygen contents can give very different values."], "caution": "Some of these results are doubtful; see the notes after them.", "substrate": {"formula": "AgInSe2", "space_group": "I-42d", "lattice_lengths_A": [6.128, 6.128, 11.779], "face": "(110)", "cells_in_the_ending": 1, "outer_planes_before_relaxing": "AgInSe₂, AgInSe₂ at 2.2 Å", "on_the_relaxed_bare_face": "each element's outermost atom lies at a depth of 0.0 Å for Se, 1.1 Å for In and 1.2 Å for Ag", "hse06_gap_eV": 0.88, "r2scan_rvv10_gap_without_spin_orbit_coupling_eV": 0.36, "spin_orbit_coupling_included": true, "bare_ionisation_energy_eV": 5.91, "bare_electron_affinity_eV": 5.03}, "film": {"formula": "PbCl2", "space_group": "Pnma", "lattice_lengths_A": [7.567, 4.524, 9.055], "face": "(101)", "cells_in_the_ending": 1, "outer_planes_before_relaxing": "Cl, Pb at 0.6 Å, Cl at 0.9 Å, PbCl₂ at 1.6 Å", "on_the_relaxed_bare_face": "each element's outermost atom lies at a depth of 0.0 Å for Cl and 0.9 Å for Pb", "note": "The lattice lengths are the unstrained crystal's, and the bare levels the strained film's.", "hse06_gap_eV": 4.14, "r2scan_rvv10_gap_without_spin_orbit_coupling_eV": 4.26, "spin_orbit_coupling_included": true, "bare_ionisation_energy_eV": 7.83, "bare_electron_affinity_eV": 3.69}, "fit": "2 cells of PbCl₂(101) on 2 of AgInSe₂(110), with [010] along [1-10], in 102.1 Å² and 184 atoms; the film is strained by −0.2% and −4.2% in the plane and +3.1% along its normal", "values": {"valence_offset_eV": -2.39, "conduction_offset_eV": 0.87, "work_of_separation_J_per_m2": 0.48, "shortest_distance_across_A": 2.57, "interface_dipole_eV": -0.48, "alignment": "straddling (type I), with the lower conduction edge in AgInSe₂ and the higher valence edge in AgInSe₂"}, "standard_errors": {}, "definitions": {"valence_offset_eV": "The film's valence edge less the substrate's.", "conduction_offset_eV": "The film's conduction edge less the substrate's.", "work_of_separation_J_per_m2": "The energy to part the interface into two relaxed slabs, with the film still strained.", "shortest_distance_across_A": "The shortest distance between an atom of the substrate and one of the film.", "interface_dipole_eV": "How far joining raises the film's levels against the substrate's, from where a common vacuum level puts them."}, "search": ["the learned potential PET-MAD, with D3's dispersion, relaxed 32 placings, and has a work of separation of 0.47 J/m² for this one", "AgInSe₂ ends, before relaxing and in one cell of its face, in AgInSe₂, AgInSe₂ at 2.2 Å", "PbCl₂ ends, before relaxing and in one cell of its face, in Cl, Pb at 0.6 Å, Cl at 0.9 Å, PbCl₂ at 1.6 Å"], "other_endings": [], "bonding": "shortest distance across 2.57 Å (Cl–In, the film's atom first); contacts within 1.17 times their covalent radii and 0.7 Å of both atoms' shortest: Cl–In 2.0 per nm² at 2.57–2.72 Å, Cl–Ag 1.0 per nm² at 2.85 Å, Pb–Se 2.0 per nm² at 2.93–3.09 Å", "structure": {"cell_A": [[5.136, 6.981, 0.0], [-9.488, 6.981, 0.0], [0.0, 0.0, 60.48]], "symbols": "Se Ag In Se Se Ag In Se Se Ag In Se Se Ag In Se Se Ag In Se Se Ag In Se Se Ag In Se Se Ag In Se Se Ag In Se Se Ag In Se Se Ag In Se Se Ag In Se Se Ag In Se Se Ag In Se Se Ag In Se Se Ag In Se Se Ag In Se Se Ag In Se Se Ag In Se Se Ag In Se Se Ag In Se Se Ag In Se Cl Pb Cl Cl Pb Cl Cl Pb Cl Cl Pb Cl Cl Pb Cl Cl Pb Cl Cl Pb Cl Cl Pb Cl Cl Pb Cl Cl Pb Cl Cl Pb Cl Cl Pb Cl Cl Pb Cl Cl Pb Cl Cl Pb Cl Cl Pb Cl Cl Pb Cl Cl Pb Cl Cl Pb Cl Cl Pb Cl Cl Pb Cl Cl Pb Cl Cl Pb Cl Cl Pb Cl Cl Pb Cl Cl Pb Cl Cl Pb Cl Cl Pb Cl Cl Pb Cl Cl Pb Cl Cl Pb Cl Cl Pb Cl", "substrate_atoms": 88, "positions_from_the_learned_potential_A": [[2.7, 6.18, 6.53], [2.33, 3.94, 7.7], [-2.65, 7.22, 7.66], [0.02, 2.69, 7.08], [-0.86, 6.19, 9.2], [-5.49, 6.79, 8.91], [-3.28, 10.59, 9.21], [-5.66, 9.51, 9.28], [0.09, 2.65, 11.33], [-2.19, 6.99, 11.36], [-6.93, 10.44, 11.35], [2.64, 6.07, 11.35], [-5.75, 9.58, 13.49], [-3.26, 10.47, 13.52], [-5.83, 6.98, 13.52], [-0.98, 6.13, 13.54], [2.68, 6.13, 15.66], [2.57, 3.49, 15.68], [-2.18, 6.98, 15.68], [0.08, 2.6, 15.71], [-1.0, 6.09, 17.83], [-5.83, 6.98, 17.85], [-3.26, 10.47, 17.85], [-5.72, 9.62, 17.87], [0.11, 2.64, 19.99], [-2.18, 6.98, 20.02], [2.57, 3.49, 20.02], [2.65, 6.09, 20.04], [-5.75, 9.58, 22.16], [-3.26, 10.47, 22.18], [-5.83, 6.98, 22.18], [-0.98, 6.13, 22.21], [2.74, 6.04, 24.25], [-6.9, 10.35, 24.41], [-2.18, 6.97, 24.35], [0.06, 2.6, 24.37], [-0.87, 6.07, 26.39], [-5.65, 6.93, 26.71], [-3.37, 10.5, 26.52], [-5.78, 9.59, 26.67], [-0.07, 2.64, 28.65], [4.62, 7.02, 28.07], [2.18, 3.86, 28.41], [2.35, 6.28, 28.96], [-4.61, 6.18, 6.53], [-4.99, 3.94, 7.7], [4.67, 7.22, 7.66], [-2.16, 9.67, 7.08], [-8.17, 6.19, 9.2], [1.83, 6.79, 8.91], [-1.11, 3.61, 9.21], [1.66, 9.51, 9.28], [-2.08, 9.63, 11.33], [5.12, 6.99, 11.36], [0.38, 10.44, 11.35], [-4.67, 6.07, 11.35], [1.56, 9.58, 13.49], [-1.09, 3.49, 13.52], [1.48, 6.98, 13.52], [-8.29, 6.13, 13.54], [-4.63, 6.13, 15.66], [0.39, 10.47, 15.68], [5.14, 6.98, 15.68], [-2.09, 9.58, 15.71], [-3.18, 13.07, 17.83], [1.48, 6.98, 17.85], [-1.09, 3.49, 17.85], [-3.54, 2.64, 17.87], [-2.06, 9.62, 19.99], [-0.0, 0.0, 20.02], [0.39, 10.47, 20.02], [-4.66, 6.09, 20.04], [1.56, 9.58, 22.16], [-1.09, 3.49, 22.18], [1.48, 6.98, 22.18], [-8.29, 6.13, 22.21], [-4.66, 6.17, 24.37], [0.28, 10.54, 24.25], [-9.46, 6.99, 24.35], [-2.16, 9.57, 24.41], [-8.2, 6.09, 26.46], [1.8, 6.84, 26.53], [-1.17, 3.48, 26.5], [1.52, 9.56, 26.39], [-2.11, 9.62, 28.7], [-2.31, 7.0, 28.31], [-4.81, 3.55, 28.43], [-4.65, 6.04, 28.96], [-4.42, 11.21, 53.95], [0.76, 10.08, 53.07], [0.88, 7.31, 53.35], [4.28, 7.5, 52.28], [-3.0, 12.85, 52.22], [-1.94, 9.38, 52.04], [1.39, 9.63, 50.52], [2.34, 6.23, 50.5], [-4.92, 11.57, 50.12], [-1.52, 11.77, 49.54], [-1.41, 9.0, 49.17], [4.04, 7.67, 48.63], [0.78, 7.38, 47.88], [-3.28, 13.05, 47.28], [-3.09, 10.24, 46.96], [0.29, 10.43, 46.35], [2.59, 8.73, 46.1], [3.55, 5.34, 46.07], [-2.64, 12.6, 44.47], [-1.68, 9.19, 44.44], [0.62, 7.5, 44.19], [4.0, 7.71, 43.58], [-5.3, 11.86, 43.26], [0.13, 10.54, 42.67], [-3.12, 10.26, 41.89], [2.31, 8.94, 41.29], [2.49, 6.13, 40.98], [-3.61, 13.3, 40.37], [-1.31, 11.6, 40.12], [-0.35, 8.21, 40.08], [2.94, 8.49, 38.48], [-5.59, 12.06, 38.45], [-3.28, 10.37, 38.21], [0.1, 10.58, 37.59], [0.29, 7.75, 37.27], [-3.77, 13.41, 36.68], [2.45, 6.14, 35.89], [-1.58, 11.82, 35.35], [-1.4, 9.0, 34.98], [2.0, 9.19, 34.31], [4.27, 7.51, 34.09], [-4.35, 11.12, 34.03], [-0.94, 11.29, 32.42], [0.05, 7.82, 32.43], [2.33, 6.23, 32.37], [-3.7, 13.37, 30.87], [-3.54, 10.63, 31.28], [1.55, 9.46, 30.41], [-6.99, 7.72, 53.95], [-1.8, 6.59, 53.07], [-1.69, 3.82, 53.35], [1.71, 4.01, 52.28], [-5.57, 9.36, 52.22], [-4.5, 5.89, 52.04], [-1.18, 6.14, 50.52], [-0.23, 2.74, 50.5], [-7.49, 8.08, 50.12], [-4.09, 8.28, 49.54], [-3.98, 5.51, 49.17], [1.48, 4.18, 48.63], [-1.79, 3.89, 47.88], [-5.85, 9.56, 47.28], [-5.66, 6.75, 46.96], [-2.27, 6.94, 46.35], [0.03, 5.24, 46.1], [0.98, 1.85, 46.07], [-5.21, 9.11, 44.47], [-4.25, 5.7, 44.44], [-1.95, 4.01, 44.19], [1.43, 4.22, 43.58], [-7.87, 8.37, 43.26], [-2.44, 7.05, 42.67], [-5.69, 6.76, 41.89], [-0.26, 5.45, 41.29], [-0.07, 2.64, 40.98], [-6.18, 9.81, 40.37], [-3.88, 8.11, 40.12], [-2.92, 4.72, 40.08], [0.38, 5.0, 38.48], [-8.15, 8.57, 38.45], [-5.85, 6.88, 38.21], [-2.47, 7.09, 37.59], [-2.28, 4.26, 37.27], [-6.34, 9.92, 36.68], [-0.11, 2.68, 35.89], [-4.15, 8.31, 35.27], [-4.0, 5.5, 34.95], [-0.62, 5.69, 34.3], [1.74, 3.97, 34.14], [-6.88, 7.65, 34.1], [-3.45, 7.83, 32.44], [-2.44, 4.45, 32.34], [-0.25, 2.76, 32.28], [-6.29, 9.87, 30.71], [-6.14, 7.01, 31.29], [-0.94, 5.98, 30.58]], "relaxed_positions_A": [[2.7, 6.18, 6.53], [2.33, 3.94, 7.7], [-2.65, 7.22, 7.66], [0.02, 2.69, 7.08], [-0.86, 6.19, 9.2], [-5.49, 6.79, 8.91], [-3.28, 10.59, 9.21], [-5.66, 9.51, 9.28], [0.09, 2.65, 11.33], [-2.19, 6.99, 11.36], [-6.93, 10.44, 11.35], [2.64, 6.07, 11.35], [-5.75, 9.58, 13.49], [-3.26, 10.47, 13.52], [-5.83, 6.98, 13.52], [-0.98, 6.13, 13.54], [2.68, 6.13, 15.66], [2.57, 3.49, 15.68], [-2.18, 6.98, 15.68], [0.08, 2.6, 15.71], [-1.0, 6.09, 17.83], [-5.83, 6.98, 17.85], [-3.26, 10.47, 17.85], [-5.72, 9.62, 17.87], [0.11, 2.64, 19.99], [-2.18, 6.98, 20.02], [2.57, 3.49, 20.02], [2.65, 6.09, 20.04], [-5.75, 9.58, 22.16], [-3.26, 10.47, 22.18], [-5.83, 6.98, 22.18], [-0.98, 6.13, 22.21], [2.73, 6.05, 24.27], [-6.9, 10.37, 24.42], [-2.18, 6.96, 24.35], [0.07, 2.59, 24.37], [-0.86, 6.07, 26.39], [-5.67, 6.91, 26.73], [-3.36, 10.49, 26.53], [-5.78, 9.57, 26.68], [-0.07, 2.64, 28.66], [4.6, 7.05, 28.08], [2.18, 3.85, 28.4], [2.37, 6.26, 28.97], [-4.61, 6.18, 6.53], [-4.99, 3.94, 7.7], [4.67, 7.22, 7.66], [-2.16, 9.67, 7.08], [-8.17, 6.19, 9.2], [1.83, 6.79, 8.91], [-1.11, 3.61, 9.21], [1.66, 9.51, 9.28], [-2.08, 9.63, 11.33], [5.12, 6.99, 11.36], [0.38, 10.44, 11.35], [-4.67, 6.07, 11.35], [1.56, 9.58, 13.49], [-1.09, 3.49, 13.52], [1.48, 6.98, 13.52], [-8.29, 6.13, 13.54], [-4.63, 6.13, 15.66], [0.39, 10.47, 15.68], [5.14, 6.98, 15.68], [-2.09, 9.58, 15.71], [-3.18, 13.07, 17.83], [1.48, 6.98, 17.85], [-1.09, 3.49, 17.85], [-3.54, 2.64, 17.87], [-2.06, 9.62, 19.99], [0.0, 0.0, 20.02], [0.39, 10.47, 20.02], [-4.66, 6.09, 20.04], [1.56, 9.58, 22.16], [-1.09, 3.49, 22.18], [1.48, 6.98, 22.18], [-8.29, 6.13, 22.21], [-4.66, 6.18, 24.37], [0.27, 10.55, 24.24], [-9.46, 6.98, 24.36], [-2.16, 9.57, 24.42], [-8.22, 6.09, 26.49], [1.8, 6.88, 26.56], [-1.16, 3.48, 26.5], [1.52, 9.57, 26.39], [-2.1, 9.62, 28.71], [-2.29, 7.0, 28.32], [-4.8, 3.55, 28.44], [-4.62, 6.03, 28.96], [-4.42, 11.2, 53.9], [0.77, 10.08, 53.02], [0.88, 7.3, 53.3], [4.28, 7.5, 52.23], [-3.0, 12.85, 52.17], [-1.94, 9.38, 51.98], [1.39, 9.63, 50.46], [2.34, 6.22, 50.45], [-4.92, 11.57, 50.07], [-1.52, 11.77, 49.49], [-1.41, 8.99, 49.12], [4.04, 7.67, 48.58], [0.78, 7.38, 47.83], [-3.28, 13.05, 47.22], [-3.09, 10.23, 46.91], [0.3, 10.42, 46.3], [2.6, 8.73, 46.05], [3.55, 5.33, 46.02], [-2.64, 12.6, 44.42], [-1.68, 9.18, 44.39], [0.62, 7.49, 44.14], [4.0, 7.7, 43.53], [-5.3, 11.86, 43.21], [0.13, 10.53, 42.62], [-3.12, 10.25, 41.84], [2.31, 8.94, 41.24], [2.5, 6.12, 40.93], [-3.61, 13.29, 40.32], [-1.31, 11.6, 40.07], [-0.35, 8.2, 40.03], [2.95, 8.48, 38.43], [-5.59, 12.05, 38.4], [-3.28, 10.36, 38.16], [0.1, 10.57, 37.54], [0.29, 7.75, 37.22], [-3.77, 13.4, 36.63], [2.45, 6.13, 35.88], [-1.59, 11.82, 35.29], [-1.4, 9.0, 34.95], [2.0, 9.18, 34.32], [4.27, 7.51, 34.05], [-4.35, 11.12, 34.01], [-0.94, 11.28, 32.4], [0.05, 7.83, 32.42], [2.32, 6.23, 32.36], [-3.72, 13.38, 30.93], [-3.55, 10.63, 31.25], [1.57, 9.45, 30.41], [-6.99, 7.71, 53.9], [-1.8, 6.59, 53.02], [-1.68, 3.81, 53.3], [1.71, 4.0, 52.23], [-5.57, 9.36, 52.17], [-4.5, 5.89, 51.98], [-1.18, 6.14, 50.46], [-0.23, 2.73, 50.45], [-7.48, 8.08, 50.07], [-4.09, 8.27, 49.49], [-3.98, 5.5, 49.12], [1.48, 4.18, 48.58], [-1.79, 3.89, 47.83], [-5.85, 9.56, 47.22], [-5.66, 6.74, 46.91], [-2.27, 6.93, 46.3], [0.03, 5.24, 46.05], [0.99, 1.84, 46.02], [-5.21, 9.1, 44.42], [-4.25, 5.69, 44.39], [-1.95, 4.0, 44.14], [1.43, 4.21, 43.53], [-7.87, 8.36, 43.21], [-2.43, 7.04, 42.62], [-5.69, 6.76, 41.84], [-0.26, 5.45, 41.24], [-0.07, 2.63, 40.93], [-6.17, 9.8, 40.32], [-3.87, 8.11, 40.07], [-2.92, 4.71, 40.03], [0.38, 4.99, 38.43], [-8.15, 8.56, 38.4], [-5.85, 6.87, 38.16], [-2.47, 7.08, 37.54], [-2.28, 4.25, 37.22], [-6.34, 9.91, 36.63], [-0.11, 2.67, 35.88], [-4.15, 8.31, 35.23], [-4.0, 5.49, 34.92], [-0.62, 5.69, 34.31], [1.74, 3.97, 34.11], [-6.88, 7.65, 34.09], [-3.45, 7.84, 32.43], [-2.45, 4.46, 32.34], [-0.26, 2.76, 32.28], [-6.31, 9.87, 30.74], [-6.14, 7.01, 31.27], [-0.93, 5.97, 30.59]], "largest_force_eV_per_A": 0.042}, "notes_on_the_results": {"warnings": ["The comparison with measurements had no search of the whole zone, and took every spin–orbit shift from r²SCAN, so it doesn't test how the edges of PbCl₂ are found here."]}, "run_times": ["structure search with the learned potential PET-MAD and D3 (184 atoms): 404 s on 16 vCPUs (AMD EPYC).", "r²SCAN+rVV10 potentials and edges of a bulk crystal in our DFT code, 2 runs (8 to 12 atoms): 6 to 7 s each on 16 vCPUs (AMD EPYC).", "HSE06 band edges of a bulk crystal in our DFT code, 2 runs (8 to 12 atoms): 9 to 14 s each on 16 vCPUs (AMD EPYC).", "r²SCAN+rVV10 relaxation of a slab in our DFT code, 3 runs (88 to 184 atoms): 63 to 543 s each on 16 vCPUs (AMD EPYC).", "r²SCAN+rVV10 single point of a slab in our DFT code, 3 runs (88 to 184 atoms): 61 to 356 s each on 16 vCPUs (AMD EPYC).", "HSE06 band edges of AgInSe₂, at listed points and over the zone, in our DFT code (8 atoms): 24 s on 16 vCPUs (AMD EPYC).", "HSE06 band edges of PbCl₂, at listed points and over the zone, in our DFT code (12 atoms): 16 s on 16 vCPUs (AMD EPYC).", "HSE06 band edges of PbCl₂ over the zone, without and with spin–orbit coupling, each started from r²SCAN, in our DFT code (12 atoms): 79 s on 16 vCPUs (Intel Xeon)."]}